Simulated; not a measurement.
{"formula": "La3BiSn4O14", "space_group": "R-3m", "property": "effective masses", "method": {"name": "r²SCAN without spin–orbit coupling or phonons, as the bare bands' conductivity masses, averaged over each edge's carriers at 300 K", "program": "The DFT code and BoltzTraP2 26.3.1", "known_error": "In our tests against HSE06 with spin–orbit coupling, r²SCAN's mean masses were 8% off for the electrons of 12 semiconductors and 13% off for the holes of nine, which were mostly too light."}, "notes": ["A carrier's mass is the harmonic mean over directions.", "The distance to the next band is the least at one k-point, among the states within 0.1 eV of the edge.", "Spin–orbit coupling on its heavy atoms can change the masses markedly.", "Coordinates of k are in the reciprocal axes of the conventional cell."], "caution": "Some of these results are doubtful; see the notes after them.", "structure": {"cell": {"a": 7.58, "c": 18.472}, "sites": [["La", "9d", 0.5, 0, 0.5], ["Bi", "3a", 0, 0, 0], ["Sn", "3b", 0, 0, 0.5], ["Sn", "9e", 0.5, 0, 0], ["O", "6c", 0, 0, 0.1237], ["O", "18h", 0.1369, 0.8631, 0.4435], ["O", "18h", 0.1366, 0.8634, 0.6931]], "relaxed_in": "r²SCAN", "starting_structure": "a guess, made by putting other elements into another crystal's structure, and relaxing or resizing it with learned potentials"}, "values": {"electron_mass_mₑ": 0.56, "electron_masses_by_direction_mₑ": {"in the ab plane": 0.68, "along c": 0.42}, "electron_density_of_states_mass_mₑ": 0.56, "effective_density_of_conduction_states_at_300_K_per_cm3": 1e+19, "conduction_bottom_at": "Γ", "distance_to_the_next_conduction_band_eV": 1.21, "hole_mass_mₑ": 2.9, "hole_masses_by_direction_mₑ": {"in the ab plane": 2.9, "along c": 3.0}, "hole_density_of_states_mass_mₑ": 11, "effective_density_of_valence_states_at_300_K_per_cm3": 9.4e+20, "valence_top_at": "Γ", "distance_to_the_next_valence_band_eV": 0.0}, "ground_state": {"method": "r²SCAN", "program": "dft", "energy_above_hull_meV_per_atom": 2, "magnetic_order": "none"}, "notes_on_the_results": {"notes": ["Two bands meet at the valence top.", "HSE06 puts the valence top near k = (0.2, 0.48, 0.59), so the holes' masses may differ from these.", "With spin–orbit coupling the valence top is at a point near k = (0.25, 0.5, 0.5), so the holes' masses may differ from these.", "The remaining notes are on the crystal's structure and ground state.", "Without spin–orbit coupling, a wide gap in r²SCAN of an oxide of Bi is typically within about 10% of the measured edge of absorption."]}, "run_times": {"this_property": ["r²SCAN single point with band energies, 6 runs (22 atoms, 3×3×3 k-mesh): from 8 s (bands at 32 k-points) to 31 s (bands at 320 k-points) on 16 vCPUs (AMD EPYC), summing to 1.9 min.", "r²SCAN single point with band energies (22 atoms, 3×3×3 k-mesh, bands at 1 k-point): 8 s on 4 vCPUs (AMD EPYC).", "BoltzTraP2, band interpolation and Boltzmann transport (22 atoms, 7 bands, 529 irreducible k-points): 13 s on 4 vCPUs (AMD EPYC).", "Together these used 32 vCPU-minutes."]}}